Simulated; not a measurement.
{"material": "P6₃/mmc Ti(10-11) on P-3m1 MgO₂H₂(0001)", "family": "metals on semiconductors and insulators", "design": {"substrate": "MgO2H2", "film": "Ti", "fit": 1}, "method": "One abrupt interface between two stoichiometric slabs in vacuum, at 0 K, with the film strained to the substrate. Indices are on the axes of each space group's standard setting. Each crystal was relaxed beforehand in r²SCAN+rVV10 in VASP. The learned potential PET-MAD ranked its faces and endings, and with D3 chose the arrangement, and but for magnetic metals and some other magnets set the film's thinning and inner displacements and each slab's far face, which DFT holds as they are. r²SCAN+rVV10 in our DFT code (PAW, 480 eV, dipole correction) relaxed up to 6 Å on each side of the interface, and the same atoms of each slab alone, for up to three pairs of endings. The values are those of the pair with the highest work of separation less the cost of its two cuts, which is the potential's less what the bare slabs gain in DFT. Band edges are those of the unstrained bulk crystals in HSE06, plus any spin–orbit shift from r²SCAN in VASP, lined up by the atoms' potentials in each slab's middle, and followed to the interface along any field there.", "check_against_measurements": {"summary": "The barriers were compared with published measurements on 249 pairs, whatever face was measured and with a pair's two barriers related by its measured gap, and were 0.45 eV off for electrons and 0.53 for holes (root mean square), with the largest misses on wide gaps. Their differences between two substrates under one metal beat predicting none, though for electrons only narrowly without the gaps of over 5 eV, but those between two metals on one substrate didn't: they were 0.44 eV off against 0.38, though 70% of those measured at 0.2 eV or more had the right sign. The works were compared with those of 62 pairs, mostly from liquid drops on ceramics or glass and then raised by 28% (the median by which the solid metals' calculated surface energies exceed their liquids' measured surface tensions), and were 0.76 J/m² too high on average, most of all on nitrides, SiC and diamond, and their differences were worse than predicting none (1.04 against 0.54 J/m²). The dipole is unchecked. Where two metals' barriers were calculated to differ by 0.65 eV or more, the measured difference was typically a third of that, so a ranking of metals is the calculation's, and may not hold in real contacts. The 25 electron barriers that were calculated at 0.6 eV or less, with 1.5 eV or more for holes, were 0.5 eV too low on average. About a fifth of the library was added after this comparison: most of its magnets, ordered alloys and semimetals, every crystal of over 24 atoms, and those with Pr, Nd or a noble gas. Eleven electron barriers with those metals, seven of them Cr's, were then 0.77 eV off, or 0.43 without Cr on BN, which was 2.2 eV too low. Three more were stopped unfinished.", "properties": {"electron barrier": {"bar": "missed, with an error in a change of substrate of 0.63 eV, against a bar of 0.40 and 1.31 for predicting no change", "least_change_taken_as_resolved": "0.65 eV"}, "hole barrier": {"bar": "missed, with an error in a change of substrate of 0.80 eV, against a bar of 0.40 and 1.71 for predicting no change", "least_change_taken_as_resolved": "0.8 eV"}}, "failed": {"a barrier's change between two metals on one substrate": "an error of 0.44 eV, against a bar of 0.40 and 0.38 for predicting no change", "work of separation": "an error in a change of 1.04 J/m², against a bar of 0.45 and 0.54 for predicting no change"}}, "known_limit": "Against measurements of liquid metals on crystals with a gap, this method's works of separation did worse than predicting no change. They are those of ideal, clean faces, and can be many times the measured ones, above all on diamond, SiC and nitrides.", "warnings": ["Nothing tests how far the two crystals would react in time, or whether this interface could be grown. Other faces, endings or oxygen contents can give very different values."], "caution": "Some of these results are doubtful; see the notes after them.", "substrate": {"formula": "MgO2H2", "space_group": "P-3m1", "lattice_lengths_A": [3.12, 3.12, 4.574], "face": "(0001)", "cells_in_the_ending": 1, "outer_planes_before_relaxing": "H, O at 1.0 Å, Mg at 2.0 Å", "on_the_relaxed_bare_face": "each element's outermost atom lies at a depth of 0.0 Å for H, 1.0 Å for O and 2.0 Å for Mg", "hse06_gap_eV": 6.54, "r2scan_rvv10_gap_without_spin_orbit_coupling_eV": 5.34, "spin_orbit_coupling_included": false, "bare_ionisation_energy_eV": 5.52, "bare_electron_affinity_eV": -1.03}, "film": {"formula": "Ti", "space_group": "P6_3/mmc", "lattice_lengths_A": [2.93, 2.93, 4.638], "face": "(10-11)", "cells_in_the_ending": 1, "outer_planes_before_relaxing": "Ti, Ti at 0.4 Å, Ti at 2.2 Å, Ti at 2.6 Å", "note": "The lattice lengths are the unstrained crystal's, and the bare levels the strained film's.", "bare_work_function_eV": 4.35}, "fit": "4 cells of Ti(10-11) on 7 of MgO₂H₂(0001), with [11-2-3] along [1-100], in 59.0 Å² and 188 atoms; the film is strained by −0.5% and −4.3% in the plane and +3.0% along its normal", "values": {"electron_barrier_eV": 1.53, "hole_barrier_eV": 5.02, "work_of_separation_J_per_m2": 0.69, "shortest_distance_across_A": 2.1, "interface_dipole_eV": 3.85}, "standard_errors": {}, "definitions": {"electron_barrier_eV": "The substrate's conduction edge less the Fermi level.", "hole_barrier_eV": "The Fermi level less the substrate's valence edge.", "work_of_separation_J_per_m2": "The energy to part the interface into two relaxed slabs, with the film still strained.", "shortest_distance_across_A": "The shortest distance between an atom of the substrate and one of the film.", "interface_dipole_eV": "How far joining raises the film's levels against the substrate's, from where a common vacuum level puts them."}, "search": ["the learned potential PET-MAD, with D3's dispersion, relaxed 32 placings, and has a work of separation of 0.76 J/m² for this one", "MgO₂H₂ ends, before relaxing and in one cell of its face, in H, O at 1.0 Å, Mg at 2.0 Å", "Ti ends, before relaxing and in one cell of its face, in Ti, Ti at 0.4 Å, Ti at 2.2 Å, Ti at 2.6 Å"], "other_endings": [], "bonding": "shortest distance across 2.10 Å (Ti–H, the film's atom first); contacts within 1.17 times their covalent radii and 0.7 Å of both atoms' shortest: Ti–H 3.4 per nm² at 2.10 Å, Ti–O 5.1 per nm² at 2.16–2.27 Å", "structure": {"cell_A": [[0.0, 5.404, 0.0], [-10.919, -2.702, 0.0], [0.0, 0.0, 44.8]], "symbols": "H O Mg O H H O Mg O H H O Mg O H H O Mg O H H O Mg O H H O Mg O H H O Mg O H H O Mg O H H O Mg O H H O Mg O H H O Mg O H H O Mg O H H O Mg O H H O Mg O H H O Mg O H H O Mg O H H O Mg O H H O Mg O H H O Mg O H H O Mg O H H O Mg O H H O Mg O H H O Mg O H H O Mg O H H O Mg O H H O Mg O H H O Mg O H H O Mg O H Ti Ti Ti Ti Ti Ti Ti Ti Ti Ti Ti Ti Ti Ti Ti Ti Ti Ti Ti Ti Ti Ti Ti Ti Ti Ti Ti Ti Ti Ti Ti Ti Ti Ti Ti Ti Ti Ti Ti Ti Ti Ti Ti Ti Ti Ti Ti Ti", "substrate_atoms": 140, "positions_from_the_learned_potential_A": [[-7.79, 0.89, 6.89], [-7.79, 0.9, 7.84], [-9.35, -0.0, 8.87], [-9.35, 1.8, 9.91], [-9.36, 1.8, 10.87], [-7.8, 0.9, 11.49], [-7.8, 0.9, 12.46], [-9.36, 0.0, 13.5], [-9.36, 1.8, 14.53], [-9.36, 1.8, 15.5], [-7.8, 0.9, 16.07], [-7.8, 0.9, 17.03], [-9.36, 0.0, 18.07], [-9.36, 1.8, 19.11], [-9.3, 1.7, 20.06], [-7.67, 1.13, 20.86], [-7.8, 0.97, 21.8], [-9.37, -0.07, 22.61], [-9.39, 1.93, 24.1], [-9.11, 1.12, 24.62], [-4.67, 0.89, 6.89], [-4.67, 0.9, 7.84], [-6.23, -0.0, 8.87], [-6.23, 1.8, 9.91], [-6.24, 1.8, 10.87], [-4.68, 0.9, 11.49], [-4.68, 0.9, 12.46], [-6.24, -0.0, 13.5], [-6.24, 1.8, 14.53], [-6.24, 1.8, 15.5], [-4.68, 0.9, 16.07], [-4.68, 0.9, 17.03], [-6.24, -0.0, 18.07], [-6.24, 1.8, 19.11], [-6.12, 1.84, 20.06], [-4.73, 0.85, 20.72], [-4.75, 0.95, 21.67], [-6.25, 0.01, 22.77], [-6.38, 1.74, 24.12], [-5.61, 2.14, 24.6], [-6.23, 3.59, 6.89], [-6.23, 3.6, 7.84], [-7.79, 2.7, 8.87], [-7.79, -0.91, 9.91], [-7.8, -0.9, 10.87], [-6.24, 3.6, 11.49], [-6.24, 3.6, 12.46], [-7.8, 2.7, 13.5], [-7.8, -0.9, 14.53], [-7.8, -0.9, 15.5], [-6.24, 3.6, 16.07], [-6.24, 3.6, 17.03], [-7.8, 2.7, 18.07], [-7.8, -0.9, 19.11], [-7.88, -0.79, 20.06], [-6.48, 3.56, 20.77], [-6.27, 3.59, 21.71], [-7.8, 2.74, 22.88], [-7.85, -0.84, 23.72], [-7.79, -0.82, 24.71], [-1.55, 0.89, 6.89], [-1.55, 0.9, 7.84], [-3.12, -0.0, 8.87], [-3.11, 1.8, 9.91], [-3.12, 1.8, 10.87], [-1.56, 0.9, 11.49], [-1.56, 0.9, 12.46], [-3.12, -0.0, 13.5], [-3.12, 1.8, 14.53], [-3.12, 1.8, 15.5], [-1.56, 0.9, 16.07], [-1.56, 0.9, 17.03], [-3.12, -0.0, 18.07], [-3.12, 1.8, 19.11], [-3.1, 1.8, 20.06], [-1.51, 0.78, 20.69], [-1.55, 0.84, 21.65], [-3.16, 0.05, 22.7], [-3.14, 1.89, 23.61], [-2.98, 1.88, 24.59], [-3.11, 3.59, 6.89], [-3.11, 3.6, 7.84], [-4.68, 2.7, 8.87], [-4.67, -0.91, 9.91], [-4.68, -0.9, 10.87], [-3.12, 3.6, 11.49], [-3.12, 3.6, 12.46], [-4.68, 2.7, 13.5], [-4.68, -0.9, 14.53], [-4.68, -0.9, 15.5], [-3.12, 3.6, 16.07], [-3.12, 3.6, 17.03], [-4.68, 2.7, 18.07], [-4.68, -0.9, 19.11], [-4.81, -0.97, 20.05], [-3.11, 3.73, 20.62], [-3.05, 3.67, 21.58], [-4.6, 2.79, 22.54], [-4.69, -0.92, 23.66], [-4.65, -0.9, 24.65], [-9.35, -1.81, 6.89], [-9.35, -1.81, 7.84], [-10.91, 2.7, 8.87], [-10.91, -0.91, 9.91], [-10.92, -0.9, 10.87], [-9.36, -1.8, 11.49], [-9.36, -1.8, 12.46], [0.0, 0.0, 13.5], [0.0, 1.8, 14.53], [0.0, 1.8, 15.5], [-9.36, -1.8, 16.07], [-9.36, -1.8, 17.03], [0.0, 0.0, 18.07], [0.0, 1.8, 19.11], [-10.89, -0.89, 20.06], [-9.34, -2.01, 20.77], [-9.35, -1.88, 21.72], [-0.01, 0.01, 22.79], [-0.02, 1.86, 23.66], [-10.81, -0.9, 24.63], [-10.91, 0.89, 6.89], [-10.91, 0.9, 7.84], [-1.56, 2.7, 8.87], [-1.55, 4.5, 9.91], [-1.56, 4.5, 10.87], [0.0, 3.6, 11.49], [0.0, 3.6, 12.46], [-1.56, 2.7, 13.5], [-1.56, 4.5, 14.53], [-1.56, 4.5, 15.5], [0.0, 3.6, 16.07], [0.0, 3.6, 17.03], [-1.56, 2.7, 18.07], [-1.56, 4.5, 19.11], [-1.59, 4.46, 20.06], [-10.91, 1.08, 20.76], [-10.9, 0.95, 21.71], [-1.55, 2.65, 22.55], [-1.62, 4.67, 23.96], [-1.79, 3.87, 24.54], [-0.6, 3.53, 37.91], [-1.32, 0.88, 37.68], [-10.44, -0.65, 35.82], [-0.25, 4.8, 35.54], [-1.21, 1.19, 33.45], [-1.94, 3.93, 33.24], [-0.15, 5.08, 31.21], [-0.89, 2.44, 30.95], [-1.87, 4.42, 28.68], [-10.7, -1.81, 28.66], [-0.84, 2.58, 26.82], [-1.53, -0.14, 25.99], [-3.33, 4.21, 37.91], [-4.05, 1.56, 37.68], [-2.25, 2.73, 35.82], [-2.98, 0.07, 35.54], [-3.94, 1.87, 33.45], [-4.67, -0.8, 33.24], [-2.88, 0.36, 31.21], [-3.55, 3.09, 31.08], [-4.53, -0.72, 29.08], [-2.64, 1.72, 28.8], [-3.52, 3.32, 26.74], [-4.05, 0.55, 26.79], [-6.06, -0.52, 37.91], [-6.78, 2.24, 37.68], [-4.98, 3.4, 35.82], [-5.71, 0.75, 35.54], [-6.66, 2.54, 33.45], [-7.4, -0.12, 33.24], [-5.61, 1.03, 31.21], [-6.37, 3.74, 30.98], [-7.28, 0.11, 28.95], [-5.36, 2.05, 28.58], [-6.23, -1.27, 26.9], [-6.92, 1.46, 26.2], [-8.79, 0.15, 37.91], [-9.51, 2.91, 37.68], [-7.71, -1.32, 35.82], [-8.44, 1.42, 35.54], [-9.39, -2.18, 33.45], [-10.13, 0.55, 33.24], [-8.34, 1.71, 31.21], [-9.1, -0.96, 30.93], [-10.09, 0.9, 28.9], [-8.04, 2.78, 28.53], [-8.95, -0.48, 26.91], [-9.8, 2.23, 26.23]], "relaxed_positions_A": [[-7.79, 0.89, 6.89], [-7.79, 0.9, 7.84], [-9.35, -0.0, 8.87], [-9.35, 1.8, 9.91], [-9.36, 1.8, 10.87], [-7.8, 0.9, 11.49], [-7.8, 0.9, 12.46], [-9.36, 0.0, 13.5], [-9.36, 1.8, 14.53], [-9.36, 1.8, 15.5], [-7.8, 0.9, 16.07], [-7.8, 0.9, 17.03], [-9.36, 0.0, 18.07], [-9.36, 1.8, 19.11], [-9.3, 1.69, 20.06], [-7.65, 1.14, 20.81], [-7.81, 0.97, 21.74], [-9.38, -0.04, 22.61], [-9.39, 1.88, 24.02], [-9.05, 1.09, 24.55], [-4.67, 0.89, 6.89], [-4.67, 0.9, 7.84], [-6.23, -0.0, 8.87], [-6.23, 1.8, 9.91], [-6.24, 1.8, 10.87], [-4.68, 0.9, 11.49], [-4.68, 0.9, 12.46], [-6.24, 0.0, 13.5], [-6.24, 1.8, 14.53], [-6.24, 1.8, 15.5], [-4.68, 0.9, 16.07], [-4.68, 0.9, 17.03], [-6.24, 0.0, 18.07], [-6.24, 1.8, 19.11], [-6.09, 1.82, 20.06], [-4.69, 0.82, 20.7], [-4.74, 0.94, 21.65], [-6.25, 0.01, 22.76], [-6.4, 1.74, 24.09], [-5.68, 2.22, 24.59], [-6.23, 3.59, 6.89], [-6.23, 3.6, 7.84], [-7.79, 2.7, 8.87], [-7.79, -0.91, 9.91], [-7.8, -0.9, 10.87], [-6.24, 3.6, 11.49], [-6.24, 3.6, 12.46], [-7.8, 2.7, 13.5], [-7.8, -0.9, 14.53], [-7.8, -0.9, 15.5], [-6.24, 3.6, 16.07], [-6.24, 3.6, 17.03], [-7.8, 2.7, 18.07], [-7.8, -0.9, 19.11], [-7.88, -0.79, 20.06], [-6.49, 3.53, 20.75], [-6.27, 3.58, 21.68], [-7.82, 2.73, 22.87], [-7.85, -0.83, 23.68], [-7.79, -0.76, 24.66], [-1.55, 0.89, 6.89], [-1.55, 0.9, 7.84], [-3.12, -0.0, 8.87], [-3.11, 1.8, 9.91], [-3.12, 1.8, 10.87], [-1.56, 0.9, 11.49], [-1.56, 0.9, 12.46], [-3.12, 0.0, 13.5], [-3.12, 1.8, 14.53], [-3.12, 1.8, 15.5], [-1.56, 0.9, 16.07], [-1.56, 0.9, 17.03], [-3.12, 0.0, 18.07], [-3.12, 1.8, 19.11], [-3.08, 1.82, 20.07], [-1.51, 0.76, 20.67], [-1.55, 0.84, 21.63], [-3.15, 0.03, 22.73], [-3.13, 1.88, 23.59], [-3.01, 1.97, 24.56], [-3.11, 3.59, 6.89], [-3.11, 3.6, 7.84], [-4.68, 2.7, 8.87], [-4.67, -0.91, 9.91], [-4.68, -0.9, 10.87], [-3.12, 3.6, 11.49], [-3.12, 3.6, 12.46], [-4.68, 2.7, 13.5], [-4.68, -0.9, 14.53], [-4.68, -0.9, 15.5], [-3.12, 3.6, 16.07], [-3.12, 3.6, 17.03], [-4.68, 2.7, 18.07], [-4.68, -0.9, 19.11], [-4.83, -0.98, 20.05], [-3.12, 3.76, 20.62], [-3.06, 3.67, 21.57], [-4.61, 2.77, 22.55], [-4.7, -0.93, 23.63], [-4.67, -0.94, 24.62], [-9.35, -1.81, 6.89], [-9.35, -1.81, 7.84], [-10.91, 2.7, 8.87], [-10.91, -0.91, 9.91], [-10.92, -0.9, 10.87], [-9.36, -1.8, 11.49], [-9.36, -1.8, 12.46], [0.0, 0.0, 13.5], [0.0, 1.8, 14.53], [0.0, 1.8, 15.5], [-9.36, -1.8, 16.07], [-9.36, -1.8, 17.03], [0.0, 0.0, 18.07], [0.0, 1.8, 19.11], [-10.89, -0.88, 20.07], [-9.34, -2.0, 20.73], [-9.36, -1.86, 21.68], [-0.0, -0.0, 22.79], [-0.02, 1.85, 23.62], [-10.84, -0.84, 24.59], [-10.91, 0.89, 6.89], [-10.91, 0.9, 7.84], [-1.56, 2.7, 8.87], [-1.55, 4.5, 9.91], [-1.56, 4.5, 10.87], [0.0, 3.6, 11.49], [0.0, 3.6, 12.46], [-1.56, 2.7, 13.5], [-1.56, 4.5, 14.53], [-1.56, 4.5, 15.5], [0.0, 3.6, 16.07], [0.0, 3.6, 17.03], [-1.56, 2.7, 18.07], [-1.56, 4.5, 19.11], [-1.6, 4.46, 20.07], [-10.93, 1.1, 20.73], [-10.91, 0.95, 21.67], [-1.55, 2.64, 22.55], [-1.61, 4.7, 23.98], [-1.74, 3.86, 24.53], [-0.64, 3.57, 37.91], [-1.36, 0.92, 37.67], [-10.48, -0.61, 35.82], [-0.28, 4.84, 35.53], [-1.24, 1.23, 33.45], [-1.98, 3.97, 33.23], [-0.19, 5.12, 31.21], [-0.92, 2.45, 30.9], [-1.85, 4.36, 28.83], [-10.75, -1.8, 28.68], [-0.86, 2.65, 26.87], [-1.57, -0.12, 26.06], [-3.37, 4.24, 37.91], [-4.09, 1.6, 37.67], [-2.29, 2.77, 35.82], [-3.01, 0.11, 35.53], [-3.97, 1.91, 33.45], [-4.71, -0.76, 33.23], [-2.92, 0.39, 31.21], [-3.61, 3.12, 30.97], [-4.62, -0.57, 29.02], [-2.66, 1.63, 28.75], [-3.49, 3.44, 26.84], [-4.16, 0.7, 26.67], [-6.1, -0.48, 37.91], [-6.82, 2.27, 37.67], [-5.02, 3.44, 35.82], [-5.74, 0.79, 35.53], [-6.7, 2.58, 33.45], [-7.43, -0.08, 33.23], [-5.65, 1.07, 31.21], [-6.4, 3.78, 30.96], [-7.34, 0.18, 28.92], [-5.36, 2.15, 28.64], [-6.26, -1.25, 26.84], [-6.97, 1.35, 26.2], [-8.83, 0.19, 37.91], [-9.55, 2.95, 37.67], [-7.75, -1.28, 35.82], [-8.47, 1.46, 35.53], [-9.43, -2.15, 33.45], [-10.16, 0.59, 33.23], [-8.38, 1.75, 31.21], [-9.12, -0.93, 30.93], [-10.06, 0.9, 28.91], [-8.04, 2.87, 28.57], [-8.98, -0.56, 26.83], [-9.79, 2.07, 26.25]], "largest_force_eV_per_A": 0.062}, "notes_on_the_results": {"warnings": ["The slab of MgO₂H₂ carries a field, by which its levels are put 0.21 eV lower at the interface than in its middle. The values are less sure for that."]}, "run_times": ["structure search with the learned potential PET-MAD and D3 (188 atoms): 409 s on 16 vCPUs (Intel Xeon).", "r²SCAN+rVV10 potentials and edges of a bulk crystal in our DFT code (5 atoms): 3 s on 16 vCPUs (AMD EPYC).", "HSE06 band edges of a bulk crystal in our DFT code (5 atoms): 7 s on 16 vCPUs (AMD EPYC).", "r²SCAN+rVV10 relaxation of a slab in our DFT code (188 atoms): 3,478 s on 16 vCPUs (Intel Xeon).", "r²SCAN+rVV10 single point of a slab in our DFT code, 3 runs (48 to 188 atoms): 76 to 445 s each on 16 vCPUs (AMD EPYC).", "r²SCAN+rVV10 relaxation of a slab in our DFT code, 2 runs (48 to 140 atoms): 68 to 80 s each on 16 vCPUs (AMD EPYC)."]}